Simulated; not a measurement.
{"formula": "Mg5Ir6Si", "space_group": "Immm", "property": "plasma frequency and Fermi velocity", "method": {"name": "r²SCAN", "program": "Our DFT code and BoltzTraP2 26.3.1", "known_error": "In our tests on 28 metals, its plasma frequencies missed the measured ones by 13% in the median and were mostly too high, most of all in the magnets Fe and FeSn, at 1.7 and 2.6 times the measured."}, "notes": ["BoltzTraP2 interpolated the bands from 4063 irreducible k-points. The sums over the Fermi surface are at 300 K, without spin–orbit coupling. The plasma frequency is Drude's, unscreened. All electrons are taken to have one mean free path λ, which isn't calculated. Correlations that make electrons heavier are left out."], "values": {"plasma_frequency_eV": 6.03, "rms_fermi_velocity_1e5_m_per_s": 7.26, "resistivity_times_mean_free_path_1e-16_ohm_m2": 10.9, "lowest_plasma_frequency_eV": 5.84, "highest_plasma_frequency_eV": 6.17, "resistivity_times_mean_free_path_along_best_axis_1e-16_ohm_m2": 10.4, "resistivity_times_mean_free_path_along_worst_axis_1e-16_ohm_m2": 11.5}, "structure": {"cell": {"a": 4.314, "b": 6.161, "c": 12.906}, "sites": [["Mg", "2a", 0, 0, 0], ["Mg", "4i", 0, 0, 0.3238], ["Mg", "4j", 0.5, 0, 0.1645], ["Ir", "4h", 0, 0.2286, 0.5], ["Ir", "8l", 0, 0.2612, 0.1587], ["Si", "2d", 0.5, 0, 0.5]], "relaxed_in": "r²SCAN", "starting_structure": "a guess, made by putting other elements into another crystal's structure, and relaxing or resizing it with learned potentials"}, "ground_state": {"method": "r²SCAN", "program": "our DFT code", "energy_above_hull_meV_per_atom": 31, "magnetic_order": "none"}, "repeats": [{"of": "a sum over the Fermi surface", "report": ["Fermi surface at 300 K, on the structure that our DFT code relaxed, by BoltzTraP2 on VASP's bands in r²SCAN without spin–orbit coupling.", "The plasma frequency is 6.16 eV along a, 6.07 along b and 5.83 along c, with a root mean square of 6.02. The root-mean-square velocity is 7.23 × 10⁵ m/s. On its own k-mesh and at 300 K, this sum has 0.38 states per eV and atom at the Fermi level.", "With one mean free path for all electrons, the resistivity times that path is 10.4 × 10⁻¹⁶ Ω m² along a, 10.7 along b and 11.5 along c, with a harmonic mean of 10.9.", "Each run chooses its own uniform k-mesh, which here has 29,160 points, so part of any difference from another run may be the mesh's."], "run_times": {"this_calculation": ["BoltzTraP2, band interpolation and Boltzmann transport, 4 runs (12 atoms): from 8 s (8 bands, 77 irreducible k-points) to 26 s (9 bands, 1,331 irreducible k-points) on 4 vCPUs (AMD EPYC), summing to 56 s.", "BoltzTraP2, band interpolation and Boltzmann transport (12 atoms, 9 bands, 4,063 irreducible k-points): 59 s on 32 vCPUs (AMD EPYC)."]}}], "notes_on_the_results": {"notes": ["The plasma frequency is 6.17 eV along a, 6.08 along b and 5.84 along c, with a root mean square of 6.03. On their own k-mesh, these sums have 0.38 states per eV and atom at the Fermi level.", "The resistivity times λ is 10.4 × 10⁻¹⁶ Ω m² along a, 10.7 along b and 11.5 along c, with a harmonic mean of 10.9.", "The remaining notes are on the crystal's structure and ground state.", "Spin–orbit coupling takes the ground state's density of states at the Fermi level from 0.39 to 0.51 per eV per atom."]}, "run_times": {"this_property": ["Our DFT code, r²SCAN single point with band energies, 13 runs (12 atoms, 243 k-points): from 9 s (bands at 77 k-points) to 30 s (bands at 1,016 k-points) on 16 vCPUs (AMD EPYC), summing to 3.9 min.", "BoltzTraP2, band interpolation and Boltzmann transport, 4 runs (12 atoms): from 10 s (8 bands, 77 irreducible k-points) to 21 s (9 bands, 1,331 irreducible k-points) on 4 vCPUs (AMD EPYC), summing to 57 s.", "BoltzTraP2, band interpolation and Boltzmann transport (12 atoms, 9 bands, 4,063 irreducible k-points): 66 s on 32 vCPUs (AMD EPYC).", "Together these used 1.7 vCPU-hours."]}}